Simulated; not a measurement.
{"material": "Fm-3m NbN(100) on P6₃cm YInO₃(10-10)", "family": "metals on semiconductors and insulators", "design": {"substrate": "YInO3", "film": "NbN", "fit": 1}, "method": "One abrupt interface between two stoichiometric slabs in vacuum, at 0 K, with the film strained to the substrate. Indices are on the axes of each space group's standard setting. Each crystal was relaxed beforehand in r²SCAN+rVV10 in VASP. The learned potential PET-MAD ranked its faces and endings, and with D3 chose the arrangement, and but for magnetic metals and some other magnets set the film's thinning and inner displacements and each slab's far face, which DFT holds as they are. r²SCAN+rVV10 in our DFT code (PAW, 480 eV, dipole correction) relaxed up to 6 Å on each side of the interface, and the same atoms of each slab alone, for up to three pairs of endings. The values are those of the pair with the highest work of separation less the cost of its two cuts, which is the potential's less what the bare slabs gain in DFT. Band edges are those of the unstrained bulk crystals in HSE06, plus any spin–orbit shift from r²SCAN in VASP, lined up by the atoms' potentials in each slab's middle, and followed to the interface along any field there.", "check_against_measurements": {"summary": "The barriers were compared with published measurements on 249 pairs, whatever face was measured and with a pair's two barriers related by its measured gap, and were 0.45 eV off for electrons and 0.53 for holes (root mean square), with the largest misses on wide gaps. Their differences between two substrates under one metal beat predicting none, though for electrons only narrowly without the gaps of over 5 eV, but those between two metals on one substrate didn't: they were 0.44 eV off against 0.38, though 70% of those measured at 0.2 eV or more had the right sign. The works were compared with those of 62 pairs, mostly from liquid drops on ceramics or glass and then raised by 28% (the median by which the solid metals' calculated surface energies exceed their liquids' measured surface tensions), and were 0.76 J/m² too high on average, most of all on nitrides, SiC and diamond, and their differences were worse than predicting none (1.04 against 0.54 J/m²). The dipole is unchecked. Where two metals' barriers were calculated to differ by 0.65 eV or more, the measured difference was typically a third of that, so a ranking of metals is the calculation's, and may not hold in real contacts. The 25 electron barriers that were calculated at 0.6 eV or less, with 1.5 eV or more for holes, were 0.5 eV too low on average. About a fifth of the library was added after this comparison: most of its magnets, ordered alloys and semimetals, every crystal of over 24 atoms, and those with Pr, Nd or a noble gas. Eleven electron barriers with those metals, seven of them Cr's, were then 0.77 eV off, or 0.43 without Cr on BN, which was 2.2 eV too low. Three more were stopped unfinished.", "properties": {"electron barrier": {"bar": "missed, with an error in a change of substrate of 0.63 eV, against a bar of 0.40 and 1.31 for predicting no change", "least_change_taken_as_resolved": "0.65 eV"}, "hole barrier": {"bar": "missed, with an error in a change of substrate of 0.80 eV, against a bar of 0.40 and 1.71 for predicting no change", "least_change_taken_as_resolved": "0.8 eV"}}, "failed": {"a barrier's change between two metals on one substrate": "an error of 0.44 eV, against a bar of 0.40 and 0.38 for predicting no change", "work of separation": "an error in a change of 1.04 J/m², against a bar of 0.45 and 0.54 for predicting no change"}}, "known_limit": "Against measurements of liquid metals on crystals with a gap, this method's works of separation did worse than predicting no change. They are those of ideal, clean faces, and can be many times the measured ones, above all on diamond, SiC and nitrides.", "warnings": ["Only those faces of YInO₃ that have small cells were tried, so it may have one of lower energy.", "Nothing tests how far the two crystals would react in time, or whether this interface could be grown. Other faces, endings or oxygen contents can give very different values."], "caution": "Some of these results are doubtful; see the notes after them.", "substrate": {"formula": "YInO3", "space_group": "P6_3cm", "lattice_lengths_A": [6.275, 6.275, 12.263], "face": "(10-10)", "cells_in_the_ending": 1, "outer_planes_before_relaxing": "Y₂In₂O₄, O₂ at 0.3 Å, Y₂In₂O₆ at 2.0 Å", "on_the_relaxed_bare_face": "each element's outermost atom lies at a depth of 0.0 Å for O, 0.2 Å for In and 0.3 Å for Y", "hse06_gap_eV": 3.57, "r2scan_rvv10_gap_without_spin_orbit_coupling_eV": 2.59, "spin_orbit_coupling_included": true, "bare_ionisation_energy_eV": 6.46, "bare_electron_affinity_eV": 2.89}, "film": {"formula": "NbN", "space_group": "Fm-3m", "lattice_lengths_A": [4.404, 4.404, 4.404], "face": "(100)", "cells_in_the_ending": 1, "outer_planes_before_relaxing": "NbN, NbN at 2.2 Å", "on_the_relaxed_bare_face": "each element's outermost atom lies at a depth of 0.0 Å for N and 0.3 Å for Nb", "note": "The lattice lengths are the unstrained crystal's, and the bare levels the strained film's.", "bare_work_function_eV": 3.1}, "fit": "8 cells of NbN(100) on 1 of YInO₃(10-10), with [011] along [1-210], in 77.0 Å² and 216 atoms; the film is strained by +0.8% and −1.6% in the plane and +0.4% along its normal", "values": {"electron_barrier_eV": 0.38, "hole_barrier_eV": 3.19, "work_of_separation_J_per_m2": 1.96, "shortest_distance_across_A": 1.8, "interface_dipole_eV": -0.18}, "standard_errors": {}, "definitions": {"electron_barrier_eV": "The substrate's conduction edge less the Fermi level.", "hole_barrier_eV": "The Fermi level less the substrate's valence edge.", "work_of_separation_J_per_m2": "The energy to part the interface into two relaxed slabs, with the film still strained.", "shortest_distance_across_A": "The shortest distance between an atom of the substrate and one of the film.", "interface_dipole_eV": "How far joining raises the film's levels against the substrate's, from where a common vacuum level puts them."}, "search": ["the learned potential PET-MAD, with D3's dispersion, relaxed 30 placings of 3 pairs of endings, and has a work of separation of 1.80 J/m² for this one", "YInO₃ ends, before relaxing and in one cell of its face, in Y₂In₂O₄, O₂ at 0.3 Å, Y₂In₂O₆ at 2.0 Å", "NbN ends, before relaxing and in one cell of its face, in NbN, NbN at 2.2 Å"], "other_endings": ["in the same DFT with YInO₃ ending in Y₂In₂O₆, Y₂In₂O₄ at 1.8 Å, O₂ at 2.0 Å, which ranks 0.71 J/m² behind: electron barrier 0.02 eV, hole barrier 3.55 eV, dipole +0.22 eV and work of separation 1.24 J/m², with a bare ionisation energy of 6.43 eV for YInO₃ and Nb–O nearest across (its joined cell's furthest atom, of O, moved 0.58 Å; less sure, for charge in r²SCAN's own bands)", "in the same DFT with YInO₃ ending in Y₂In₂O₄, O₂ at 0.3 Å, Y₂In₂O₄ at 1.9 Å, O₂ at 2.1 Å, which ranks 0.73 J/m² behind: electron barrier −0.09 eV, hole barrier 3.67 eV, dipole +0.33 eV and work of separation 1.23 J/m², with a bare ionisation energy of 6.43 eV for YInO₃ and Nb–O nearest across (its joined cell's furthest atom, of O, moved 0.48 Å; less sure, for charge in r²SCAN's own bands and a negative barrier)"], "bonding": "shortest distance across 1.80 Å (Nb–O, the film's atom first); contacts within 1.17 times their covalent radii and 0.7 Å of both atoms' shortest: Nb–O 6.5 per nm² at 1.80–2.09 Å, N–Y 2.6 per nm² at 2.54–2.66 Å, Nb–In 2.6 per nm² at 2.93–3.00 Å", "structure": {"cell_A": [[6.275, 0.0, 0.0], [0.0, 12.263, 0.0], [0.0, 0.0, 48.0]], "symbols": "O O Y Y In In O O O O Y Y In In O O O O O O O O Y Y In In O O O O O O Y Y In In O O O O Y Y In In O O O O O O O O Y Y In In O O O O O O Y Y In In O O O O Y Y In In O O O O O O O O Y Y O O In In O O O O Y Y In In O O O O Y Y In In O O O O O O O O Y Y In In O O O O Nb N Nb N Nb N Nb N Nb N Nb N Nb N Nb N Nb N Nb N Nb N Nb N Nb N Nb N Nb N Nb N Nb N Nb N Nb N Nb N Nb N Nb N Nb N Nb N Nb N Nb N Nb N Nb N Nb N Nb N Nb N Nb N Nb N Nb N Nb N Nb N Nb N Nb N Nb N Nb N Nb N Nb N Nb N Nb N Nb N Nb N Nb N Nb N", "substrate_atoms": 120, "positions_from_the_learned_potential_A": [[1.78, 0.9, 7.15], [4.5, 7.04, 7.15], [6.2, 5.66, 7.45], [0.07, 11.8, 7.45], [1.83, 2.91, 7.36], [4.45, 9.05, 7.36], [6.06, 3.37, 7.21], [0.22, 9.51, 7.21], [2.11, 4.93, 7.38], [4.17, 11.06, 7.37], [3.15, 0.07, 8.99], [3.12, 6.2, 8.99], [1.1, 9.0, 9.01], [5.17, 2.87, 9.02], [3.17, 8.61, 9.06], [3.11, 2.48, 9.06], [1.26, 11.14, 9.14], [5.02, 5.0, 9.14], [0.87, 6.9, 9.03], [5.4, 0.77, 9.04], [4.11, 11.11, 10.71], [2.17, 4.98, 10.71], [0.01, 11.89, 10.91], [6.27, 5.76, 10.91], [4.2, 9.01, 10.88], [2.08, 2.88, 10.88], [0.03, 9.33, 10.84], [6.25, 3.2, 10.84], [4.27, 6.94, 11.04], [2.01, 0.81, 11.04], [5.14, 0.8, 12.52], [1.14, 6.93, 12.52], [3.14, 5.76, 12.68], [3.14, 11.89, 12.68], [5.23, 2.88, 12.68], [1.05, 9.01, 12.68], [3.14, 3.23, 12.68], [3.14, 9.36, 12.68], [5.32, 4.98, 12.83], [0.96, 11.11, 12.83], [6.28, 0.06, 14.49], [6.28, 6.19, 14.49], [4.18, 9.01, 14.49], [2.09, 2.88, 14.49], [6.28, 8.61, 14.49], [6.28, 2.48, 14.49], [4.36, 11.11, 14.49], [1.92, 4.98, 14.49], [4.0, 6.93, 14.49], [2.28, 0.8, 14.49], [0.96, 11.11, 16.15], [5.32, 4.98, 16.15], [3.14, 11.89, 16.3], [3.14, 5.76, 16.3], [1.05, 9.01, 16.3], [5.23, 2.88, 16.3], [3.14, 9.36, 16.3], [3.14, 3.23, 16.3], [1.14, 6.93, 16.46], [5.14, 0.8, 16.46], [2.0, 0.8, 17.96], [4.28, 6.93, 17.96], [0.0, 5.76, 18.11], [0.0, 11.89, 18.11], [2.09, 2.88, 18.11], [4.18, 9.01, 18.11], [0.0, 3.23, 18.11], [0.0, 9.36, 18.11], [2.18, 4.98, 18.27], [4.1, 11.11, 18.27], [3.14, 0.06, 19.93], [3.14, 6.19, 19.93], [1.05, 9.01, 19.93], [5.23, 2.88, 19.93], [3.14, 8.61, 19.93], [3.14, 2.48, 19.93], [1.22, 11.11, 19.93], [5.06, 4.98, 19.93], [0.86, 6.93, 19.93], [5.41, 0.8, 19.93], [4.1, 11.11, 21.59], [2.18, 4.98, 21.59], [6.28, 11.89, 21.74], [6.28, 5.76, 21.74], [6.28, 9.36, 21.74], [6.28, 3.23, 21.74], [4.18, 9.01, 21.74], [2.09, 2.88, 21.74], [4.28, 6.93, 21.9], [2.0, 0.8, 21.9], [5.2, 0.82, 23.43], [1.09, 6.95, 23.42], [3.11, 5.75, 23.48], [3.18, 11.85, 23.49], [5.24, 2.91, 23.56], [1.07, 9.04, 23.56], [3.15, 3.25, 23.53], [3.17, 9.36, 23.59], [5.31, 5.01, 23.76], [0.97, 11.13, 23.76], [0.07, 0.15, 25.28], [6.24, 6.31, 25.29], [4.17, 9.03, 25.55], [2.17, 2.86, 25.36], [0.02, 8.61, 25.4], [0.07, 2.45, 25.34], [4.48, 11.16, 25.3], [1.74, 5.0, 25.32], [3.94, 6.92, 25.27], [2.37, 0.75, 25.27], [1.38, 0.62, 27.68], [4.95, 6.71, 27.69], [3.3, 11.86, 27.02], [3.1, 5.68, 26.95], [1.34, 9.08, 27.08], [5.55, 3.04, 27.24], [4.62, 9.89, 27.65], [3.57, 3.54, 26.69], [1.44, 6.96, 27.63], [4.88, 0.89, 27.65], [6.19, 11.49, 40.57], [4.62, 0.76, 40.85], [4.61, 0.76, 38.65], [6.18, 11.49, 38.46], [6.18, 11.49, 36.29], [4.61, 0.76, 36.29], [4.85, 0.75, 34.1], [6.21, 11.27, 34.15], [6.27, 11.56, 31.96], [4.54, 0.66, 31.91], [4.79, 0.8, 29.7], [6.26, 11.43, 29.79], [6.19, 8.42, 40.57], [4.62, 9.96, 40.85], [4.61, 9.96, 38.65], [6.18, 8.42, 38.46], [6.18, 8.42, 36.29], [4.61, 9.96, 36.29], [4.66, 9.75, 34.06], [0.17, 8.42, 34.17], [6.16, 8.31, 32.0], [4.76, 9.99, 31.85], [4.66, 9.82, 29.5], [0.02, 8.41, 29.77], [6.19, 5.36, 40.57], [4.62, 6.89, 40.85], [4.61, 6.89, 38.65], [6.18, 5.36, 38.46], [6.18, 5.36, 36.29], [4.61, 6.89, 36.29], [4.85, 6.88, 34.09], [6.21, 5.14, 34.15], [0.04, 5.47, 31.98], [4.58, 6.82, 31.86], [4.83, 6.9, 29.52], [6.25, 5.28, 29.81], [6.19, 2.29, 40.57], [4.62, 3.83, 40.85], [4.61, 3.82, 38.65], [6.18, 2.29, 38.46], [6.18, 2.29, 36.29], [4.61, 3.83, 36.29], [4.67, 3.6, 34.12], [0.18, 2.27, 34.16], [6.14, 2.16, 32.0], [4.77, 3.89, 31.95], [4.64, 3.73, 29.87], [0.06, 2.27, 29.84], [3.05, 11.49, 40.57], [1.48, 0.76, 40.85], [1.48, 0.76, 38.65], [3.04, 11.49, 38.46], [3.04, 11.49, 36.29], [1.47, 0.76, 36.29], [1.53, 0.54, 34.09], [3.31, 11.47, 34.11], [3.03, 11.37, 31.9], [1.61, 0.79, 31.88], [1.45, 0.69, 29.52], [3.17, 11.5, 29.61], [3.05, 8.42, 40.57], [1.48, 9.96, 40.85], [1.48, 9.96, 38.65], [3.04, 8.42, 38.46], [3.04, 8.42, 36.29], [1.47, 9.96, 36.29], [1.72, 9.96, 34.1], [3.08, 8.21, 34.13], [3.15, 8.52, 31.93], [1.39, 9.87, 31.95], [1.67, 9.98, 29.87], [3.14, 8.35, 29.73], [3.05, 5.36, 40.57], [1.48, 6.89, 40.85], [1.48, 6.89, 38.65], [3.04, 5.36, 38.46], [3.04, 5.36, 36.29], [1.47, 6.89, 36.29], [1.52, 6.7, 34.09], [3.3, 5.34, 34.06], [3.04, 5.27, 31.8], [1.63, 6.96, 31.89], [1.48, 6.77, 29.67], [3.16, 5.3, 29.5], [3.05, 2.29, 40.57], [1.48, 3.83, 40.85], [1.48, 3.82, 38.65], [3.04, 2.29, 38.46], [3.04, 2.29, 36.29], [1.47, 3.83, 36.29], [1.72, 3.83, 34.13], [3.07, 2.08, 34.11], [3.16, 2.36, 31.89], [1.42, 3.73, 31.96], [1.63, 3.81, 29.89], [3.09, 2.25, 29.67]], "relaxed_positions_A": [[1.78, 0.9, 7.15], [4.5, 7.04, 7.15], [6.2, 5.66, 7.45], [0.07, 11.8, 7.45], [1.83, 2.91, 7.36], [4.45, 9.05, 7.36], [6.06, 3.37, 7.21], [0.22, 9.51, 7.21], [2.11, 4.93, 7.38], [4.17, 11.06, 7.37], [3.15, 0.07, 8.99], [3.12, 6.2, 8.99], [1.1, 9.0, 9.01], [5.17, 2.87, 9.02], [3.17, 8.61, 9.06], [3.11, 2.48, 9.06], [1.26, 11.14, 9.14], [5.02, 5.0, 9.14], [0.87, 6.9, 9.03], [5.4, 0.77, 9.04], [4.11, 11.11, 10.71], [2.17, 4.98, 10.71], [0.01, 11.89, 10.91], [6.27, 5.76, 10.91], [4.2, 9.01, 10.88], [2.08, 2.88, 10.88], [0.03, 9.33, 10.84], [6.25, 3.2, 10.84], [4.27, 6.94, 11.04], [2.01, 0.81, 11.04], [5.14, 0.8, 12.52], [1.14, 6.93, 12.52], [3.14, 5.76, 12.68], [3.14, 11.89, 12.68], [5.23, 2.88, 12.68], [1.05, 9.01, 12.68], [3.14, 3.23, 12.68], [3.14, 9.36, 12.68], [5.32, 4.98, 12.83], [0.96, 11.11, 12.83], [6.28, 0.06, 14.49], [6.28, 6.19, 14.49], [4.18, 9.01, 14.49], [2.09, 2.88, 14.49], [6.28, 8.61, 14.49], [6.28, 2.48, 14.49], [4.36, 11.11, 14.49], [1.92, 4.98, 14.49], [4.0, 6.93, 14.49], [2.28, 0.8, 14.49], [0.96, 11.11, 16.15], [5.32, 4.98, 16.15], [3.14, 11.89, 16.3], [3.14, 5.76, 16.3], [1.05, 9.01, 16.3], [5.23, 2.88, 16.3], [3.14, 9.36, 16.3], [3.14, 3.23, 16.3], [1.14, 6.93, 16.46], [5.14, 0.8, 16.46], [2.0, 0.8, 17.96], [4.28, 6.93, 17.96], [0.0, 5.76, 18.11], [0.0, 11.89, 18.11], [2.09, 2.88, 18.11], [4.18, 9.01, 18.11], [0.0, 3.23, 18.11], [0.0, 9.36, 18.11], [2.18, 4.98, 18.27], [4.1, 11.11, 18.27], [3.14, 0.06, 19.93], [3.14, 6.19, 19.93], [1.05, 9.01, 19.93], [5.23, 2.88, 19.93], [3.14, 8.61, 19.93], [3.14, 2.48, 19.93], [1.22, 11.11, 19.93], [5.06, 4.98, 19.93], [0.86, 6.93, 19.93], [5.41, 0.8, 19.93], [4.1, 11.11, 21.59], [2.18, 4.98, 21.59], [6.28, 11.89, 21.74], [6.28, 5.76, 21.74], [6.28, 9.36, 21.74], [6.28, 3.23, 21.74], [4.18, 9.01, 21.74], [2.09, 2.88, 21.74], [4.28, 6.93, 21.9], [2.0, 0.8, 21.9], [5.19, 0.83, 23.39], [1.09, 6.96, 23.41], [3.1, 5.74, 23.51], [3.17, 11.84, 23.52], [5.22, 2.92, 23.58], [1.04, 9.05, 23.61], [3.12, 3.25, 23.55], [3.15, 9.38, 23.54], [5.33, 5.0, 23.71], [0.95, 11.14, 23.73], [0.02, 0.14, 25.26], [6.22, 6.35, 25.27], [4.0, 9.01, 25.59], [2.12, 2.86, 25.4], [-0.07, 8.65, 25.42], [0.02, 2.44, 25.38], [4.46, 11.23, 25.31], [1.71, 5.02, 25.35], [3.99, 6.79, 25.25], [2.32, 0.75, 25.28], [1.41, 0.82, 27.77], [4.88, 6.88, 27.75], [3.26, 11.91, 27.05], [3.1, 5.71, 26.97], [1.39, 9.15, 27.05], [5.49, 3.0, 27.29], [4.6, 10.09, 27.75], [3.56, 3.56, 26.69], [1.48, 7.04, 27.7], [4.82, 0.95, 27.74], [6.31, 11.56, 40.67], [4.74, 0.83, 40.95], [4.73, 0.83, 38.74], [6.3, 11.56, 38.55], [6.3, 11.56, 36.38], [4.73, 0.83, 36.38], [4.73, 0.63, 34.27], [6.47, 11.53, 34.21], [6.31, 11.38, 32.01], [4.85, 0.83, 32.05], [4.63, 0.81, 29.82], [6.24, 11.58, 29.85], [6.31, 8.5, 40.67], [4.74, 10.03, 40.95], [4.73, 10.03, 38.74], [6.3, 8.5, 38.55], [6.3, 8.5, 36.38], [4.73, 10.03, 36.38], [4.76, 10.17, 34.12], [-0.11, 8.47, 34.19], [6.34, 8.61, 31.99], [4.62, 10.02, 31.89], [4.75, 9.99, 29.54], [0.0, 8.46, 29.82], [6.31, 5.43, 40.67], [4.74, 6.96, 40.95], [4.73, 6.96, 38.74], [6.3, 5.43, 38.55], [6.3, 5.43, 36.38], [4.73, 6.96, 36.38], [4.73, 6.78, 34.23], [6.45, 5.43, 34.21], [-0.12, 5.4, 32.01], [4.73, 7.04, 31.99], [4.73, 6.99, 29.58], [6.33, 5.46, 29.83], [6.31, 2.37, 40.67], [4.74, 3.9, 40.95], [4.73, 3.9, 38.74], [6.3, 2.37, 38.55], [6.3, 2.37, 36.38], [4.73, 3.9, 36.38], [4.71, 4.05, 34.23], [-0.12, 2.35, 34.27], [6.4, 2.36, 32.12], [4.67, 3.78, 32.08], [4.79, 4.02, 29.94], [-0.02, 2.36, 29.97], [3.17, 11.56, 40.67], [1.6, 0.83, 40.95], [1.6, 0.83, 38.74], [3.16, 11.56, 38.55], [3.16, 11.56, 36.38], [1.6, 0.83, 36.38], [1.59, 0.95, 34.13], [3.02, 11.53, 34.16], [3.18, 11.71, 31.92], [1.49, 0.76, 31.9], [1.5, 0.92, 29.59], [3.09, 11.55, 29.68], [3.17, 8.5, 40.67], [1.6, 10.03, 40.95], [1.6, 10.03, 38.74], [3.16, 8.5, 38.55], [3.16, 8.5, 36.38], [1.6, 10.03, 36.38], [1.62, 9.83, 34.27], [3.36, 8.49, 34.2], [3.07, 8.48, 32.02], [1.72, 10.09, 32.1], [1.5, 10.05, 29.91], [3.15, 8.47, 29.84], [3.17, 5.43, 40.67], [1.6, 6.96, 40.95], [1.6, 6.96, 38.74], [3.16, 5.43, 38.55], [3.16, 5.43, 36.38], [1.6, 6.96, 36.38], [1.64, 7.11, 34.2], [3.03, 5.42, 34.09], [3.22, 5.44, 31.78], [1.55, 6.92, 31.96], [1.57, 6.89, 29.7], [3.15, 5.4, 29.49], [3.17, 2.37, 40.67], [1.6, 3.9, 40.95], [1.6, 3.9, 38.74], [3.16, 2.37, 38.55], [3.16, 2.37, 36.38], [1.6, 3.9, 36.38], [1.62, 3.76, 34.23], [3.31, 2.34, 34.2], [3.13, 2.23, 31.98], [1.63, 3.95, 32.03], [1.64, 3.82, 29.95], [3.17, 2.37, 29.76]], "largest_force_eV_per_A": 0.073}, "notes_on_the_results": {"warnings": ["The joined cell has rearranged, moving an atom of O in YInO₃ by 2.2 Å, and another search could end elsewhere.", "The crystals have begun to react or mix, and the values include that. These atoms have lost at least half of their shortest bonds to their own crystal, and are bonded to the other: 2 O of YInO₃ (from Y to Nb), 1 In of YInO₃ (from O to Nb) and 1 O of YInO₃ (from In to Nb)."]}, "run_times": ["structure search with the learned potential PET-MAD and D3 (216 atoms): 621 s on 16 vCPUs (AMD EPYC).", "r²SCAN+rVV10 potentials and edges of a bulk crystal in our DFT code (30 atoms): 14 s on 16 vCPUs (Intel Xeon).", "HSE06 band edges of a bulk crystal in our DFT code (30 atoms): 16 s on 60 vCPUs (AMD EPYC).", "r²SCAN+rVV10 relaxation of a slab in our DFT code, 8 runs (96 to 216 atoms): 115 to 3,934 s each on 16 vCPUs (AMD EPYC, Intel Xeon).", "r²SCAN+rVV10 single point of a slab in our DFT code, 3 runs (216 atoms): 460 to 622 s each on 60 vCPUs (Intel Xeon).", "r²SCAN+rVV10 single point of a slab in our DFT code, 4 runs (96 to 120 atoms): 121 to 244 s each on 16 vCPUs (AMD EPYC, Intel Xeon)."]}